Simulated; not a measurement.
{"material": "P6₃/mmc InGaO₃(10-10) on P3₁21 BiPO₄(0001)", "family": "junctions of semiconductors and insulators", "design": {"substrate": "BiPO4", "film": "InGaO3", "fit": 1}, "method": "One abrupt interface between two stoichiometric slabs in vacuum, at 0 K, with the film strained to the substrate. Indices are on the axes of each space group's standard setting. Each crystal was relaxed beforehand in r²SCAN+rVV10 in VASP. The learned potential PET-MAD ranked its faces and endings, and with D3 chose the arrangement, and but for magnetic metals and some other magnets set the film's thinning and inner displacements and each slab's far face, which DFT holds as they are. r²SCAN+rVV10 in our DFT code (PAW, 480 eV, dipole correction) relaxed up to 6 Å on each side of the interface, and the same atoms of each slab alone, for up to three pairs of endings. The values are those of the pair with the highest work of separation less the cost of its two cuts, which is the potential's less what the bare slabs gain in DFT. Band edges are those of the unstrained bulk crystals in HSE06, plus any spin–orbit shift, lined up by the atoms' potentials in each slab's middle, and followed to the interface along any field there. The spin–orbit shifts of BiPO₄ are HSE06's own, on that build. They're how far the whole zone's edges move, against the mean potential, when the coupling is turned on. The spin–orbit shifts of InGaO₃ are from r²SCAN in VASP.", "check_against_measurements": {"summary": "The valence offsets were compared with published measurements on 103 pairs, whatever face was measured, and the conduction offsets on 40, many of them derived from measured gaps. They were 0.91 and 0.93 eV off (root mean square). Half of the valence offsets were within 0.38 eV, but 19 missed by over 1 eV, and the worst by 3.9 eV. Sorted afterwards, those with a face that is said to be made neutral by a partly filled plane, or with a warning of a field, did no better than predicting no change, and those with a gap of over 6 eV were about 1.2 eV off. The work and the dipole are unchecked. About a fifth of the library was added after this comparison: most of its magnets, ordered alloys and semimetals, every crystal of over 24 atoms, and those with Pr, Nd or a noble gas.", "properties": {"valence offset": {"bar": "missed, with a mean error in a change of 0.92 eV, against a bar of 0.35 and 1.76 for predicting no change", "least_change_taken_as_resolved": "0.95 eV"}, "conduction offset": {"bar": "missed, with a mean error in a change of 0.70 eV, against a bar of 0.35 and 1.42 for predicting no change", "least_change_taken_as_resolved": "0.95 eV"}}}, "warnings": ["Nothing tests how far the two crystals would react in time, or whether this interface could be grown. Other faces, endings or oxygen contents can give very different values."], "caution": "Some of these results are doubtful; see the notes after them.", "substrate": {"formula": "BiPO4", "space_group": "P3_121", "lattice_lengths_A": [6.953, 6.953, 6.444], "face": "(0001)", "cells_in_the_ending": 2, "outer_planes_before_relaxing": "BiO₄, P₂ at 1.1 Å, Bi₂O₆ at 2.1 Å, O₂ at 2.4 Å", "on_the_relaxed_bare_face": "each element's outermost atom lies at a depth of 0.0 Å for O, 0.2 Å for Bi and 0.9 Å for P", "hse06_gap_eV": 4.91, "r2scan_rvv10_gap_without_spin_orbit_coupling_eV": 4.89, "spin_orbit_coupling_included": true, "bare_ionisation_energy_eV": 8.11, "bare_electron_affinity_eV": 3.2}, "film": {"formula": "InGaO3", "space_group": "P6_3/mmc", "lattice_lengths_A": [3.322, 3.322, 12.027], "face": "(10-10)", "cells_in_the_ending": 1, "outer_planes_before_relaxing": "GaO₂, In₂O₂ at 1.0 Å, GaO₂ at 1.9 Å, GaO₂ at 2.9 Å", "on_the_relaxed_bare_face": "each element's outermost atom lies at a depth of 0.0 Å for O, 0.3 Å for Ga and 1.0 Å for In", "note": "The lattice lengths are the unstrained crystal's, and the bare levels the strained film's.", "hse06_gap_eV": 3.29, "r2scan_rvv10_gap_without_spin_orbit_coupling_eV": 2.19, "spin_orbit_coupling_included": true, "bare_ionisation_energy_eV": 7.29, "bare_electron_affinity_eV": 4.0}, "fit": "2 cells of InGaO₃(10-10) on 2 of BiPO₄(0001), with [1-210] along [1-210], in 83.7 Å² and 248 atoms; the film is strained by +4.7% and +0.1% in the plane and −2.3% along its normal", "values": {"valence_offset_eV": -0.62, "conduction_offset_eV": -2.24, "work_of_separation_J_per_m2": 0.97, "shortest_distance_across_A": 1.84, "interface_dipole_eV": -1.43, "alignment": "staggered (type II), with the lower conduction edge in InGaO₃ and the higher valence edge in BiPO₄"}, "standard_errors": {}, "definitions": {"valence_offset_eV": "The film's valence edge less the substrate's.", "conduction_offset_eV": "The film's conduction edge less the substrate's.", "work_of_separation_J_per_m2": "The energy to part the interface into two relaxed slabs, with the film still strained.", "shortest_distance_across_A": "The shortest distance between an atom of the substrate and one of the film.", "interface_dipole_eV": "How far joining raises the film's levels against the substrate's, from where a common vacuum level puts them."}, "search": ["the learned potential PET-MAD, with D3's dispersion, relaxed 32 placings, and has a work of separation of 0.96 J/m² for this one", "BiPO₄(0001) is made neutral by a partly filled outer plane, and ends, before relaxing and in 2 cells of its face, in BiO₄, P₂ at 1.1 Å, Bi₂O₆ at 2.1 Å, O₂ at 2.4 Å", "InGaO₃ ends, before relaxing and in one cell of its face, in GaO₂, In₂O₂ at 1.0 Å, GaO₂ at 1.9 Å, GaO₂ at 2.9 Å"], "other_endings": [], "bonding": "shortest distance across 1.84 Å (Ga–O, the film's atom first); contacts within 1.17 times their covalent radii and 0.7 Å of both atoms' shortest: Ga–O 1.2 per nm² at 1.84 Å, In–O 2.4 per nm² at 2.14–2.17 Å, O–Bi 3.6 per nm² at 2.16–2.48 Å", "structure": {"cell_A": [[3.476, 6.021, 0.0], [-10.429, 6.021, 0.0], [0.0, 0.0, 53.76]], "symbols": "Bi O O O O P P O O O O Bi Bi O O O O P P O O O O Bi Bi O O O O P P O O O O Bi Bi O O O O P P O O O O Bi Bi O O O O P P O O O O Bi Bi O O O O P P O O O O Bi Bi O O O O P P O O O O Bi Bi O O O O P P O O O O Bi Bi O O O O P P O O O O Bi Ga O O In In O O Ga O O Ga O O In In O O Ga O O Ga O O In In O O Ga O O Ga O O In In O O Ga O O Ga O O In In O O Ga O O Ga O O In In O O Ga O O Ga O O In In O O Ga O O Ga O O In In O O Ga O O Ga O O In In O O Ga O O Ga O O In In O O Ga O O Ga O O In In O O Ga O O Ga O O In In O O Ga O O Ga O O In In O O Ga O O Ga O O In In O O Ga O O", "substrate_atoms": 108, "positions_from_the_learned_potential_A": [[1.59, 2.76, 7.59], [-0.49, 3.24, 7.41], [-4.48, 10.32, 7.65], [-3.02, 3.4, 7.4], [-6.99, 9.99, 7.6], [-1.83, 3.4, 8.26], [-5.7, 9.85, 8.45], [-1.62, 4.7, 9.15], [-5.65, 10.85, 9.68], [-1.83, 2.28, 9.37], [-5.62, 8.47, 9.12], [-0.02, 6.12, 9.45], [-7.05, 5.59, 9.33], [1.3, 3.93, 9.47], [-5.78, 3.88, 9.56], [-1.61, 7.52, 9.59], [-8.64, 7.62, 9.47], [1.5, 2.76, 10.48], [-1.98, 8.72, 10.46], [0.31, 2.48, 11.37], [-3.16, 8.36, 11.37], [-4.31, 3.04, 11.45], [-7.77, 9.04, 11.44], [-1.86, 3.18, 11.45], [-5.29, 9.07, 11.49], [-0.39, 5.38, 11.49], [-7.43, 5.24, 11.58], [1.34, 7.03, 11.78], [-5.66, 6.91, 11.69], [0.47, 6.07, 12.6], [-6.53, 6.01, 12.57], [1.29, 5.07, 13.43], [-5.66, 5.07, 13.43], [-0.44, 6.77, 13.61], [-7.4, 6.77, 13.61], [1.67, 2.89, 13.66], [-1.81, 8.91, 13.66], [-0.87, 3.0, 13.71], [-4.34, 9.02, 13.71], [-3.2, 3.65, 13.89], [-6.68, 9.67, 13.89], [-1.95, 3.38, 14.73], [-5.43, 9.4, 14.73], [-1.56, 4.6, 15.58], [-5.04, 10.62, 15.58], [-2.17, 2.25, 15.76], [-5.64, 8.27, 15.76], [0.14, 6.02, 15.81], [-6.81, 6.02, 15.81], [1.31, 3.77, 15.85], [-5.64, 3.77, 15.85], [-1.56, 7.44, 16.04], [-8.52, 7.44, 16.04], [1.53, 2.65, 16.88], [-1.95, 8.67, 16.88], [0.27, 2.37, 17.72], [-3.2, 8.39, 17.72], [-4.34, 3.02, 17.91], [-7.82, 9.04, 17.91], [-1.81, 3.14, 17.96], [-5.29, 9.16, 17.96], [-0.44, 5.27, 18.0], [-7.4, 5.27, 18.0], [1.29, 6.97, 18.19], [-5.66, 6.97, 18.19], [0.42, 6.02, 19.03], [-6.53, 6.02, 19.03], [1.29, 5.07, 19.87], [-5.66, 5.07, 19.87], [-0.44, 6.77, 20.06], [-7.4, 6.77, 20.06], [1.67, 2.89, 20.1], [-1.81, 8.91, 20.1], [-0.87, 3.0, 20.15], [-4.34, 9.02, 20.15], [-3.2, 3.65, 20.34], [-6.68, 9.67, 20.34], [-1.95, 3.35, 21.2], [-5.43, 9.38, 21.17], [-1.6, 4.6, 22.01], [-5.06, 10.54, 22.11], [-2.15, 2.19, 22.16], [-5.6, 8.21, 22.19], [0.12, 6.02, 22.24], [-6.85, 5.97, 22.33], [1.33, 3.74, 22.32], [-5.61, 3.83, 22.31], [-1.52, 7.53, 22.56], [-8.53, 7.41, 22.36], [-8.81, 8.61, 23.3], [-1.87, 8.78, 23.38], [0.44, 2.28, 24.22], [-3.14, 8.54, 24.23], [-4.28, 3.17, 24.41], [-7.59, 8.91, 24.18], [-1.61, 2.93, 24.51], [-5.41, 8.96, 24.28], [-0.66, 5.27, 24.46], [-7.37, 5.53, 24.68], [1.2, 6.82, 24.3], [-5.3, 6.78, 24.46], [0.37, 6.01, 25.31], [-6.25, 6.15, 25.53], [1.34, 5.03, 25.99], [-5.53, 5.07, 26.37], [-0.37, 6.97, 26.27], [-6.56, 7.3, 26.48], [-1.87, 8.96, 26.52], [-5.56, 4.52, 46.04], [-3.98, 3.61, 46.36], [-7.13, 5.43, 46.35], [-0.52, 7.64, 45.36], [-5.38, 10.44, 45.35], [2.27, 6.02, 45.08], [-2.94, 9.03, 45.24], [-0.34, 1.5, 44.46], [-2.19, 2.58, 44.58], [-8.92, 6.46, 44.57], [-2.95, 9.03, 43.35], [-1.26, 8.06, 43.37], [-4.63, 10.0, 43.37], [-2.9, 2.99, 42.55], [-8.2, 6.04, 42.55], [-0.34, 1.51, 42.5], [-5.56, 4.52, 42.58], [2.27, 6.02, 41.61], [0.57, 7.0, 41.64], [-6.47, 11.06, 41.63], [-5.56, 4.52, 40.71], [-3.84, 3.54, 40.66], [-7.27, 5.49, 40.65], [-0.34, 7.53, 39.74], [-5.55, 10.54, 39.73], [2.27, 6.02, 39.66], [-2.95, 9.03, 39.82], [-0.34, 1.5, 38.77], [-2.05, 2.48, 38.82], [-9.05, 6.56, 38.81], [-2.95, 9.03, 37.9], [-1.24, 8.06, 37.85], [-4.66, 10.01, 37.84], [-2.94, 3.01, 36.93], [-8.16, 6.02, 36.92], [-0.34, 1.5, 36.85], [-5.56, 4.52, 37.01], [0.53, 3.01, 35.96], [-1.18, 3.98, 36.01], [-8.18, 8.06, 36.0], [-5.56, 4.52, 35.09], [-3.84, 3.54, 35.04], [-7.27, 5.49, 35.03], [-0.34, 7.53, 34.12], [-5.55, 10.54, 34.11], [2.27, 6.02, 34.04], [-2.95, 9.03, 34.2], [-0.34, 1.5, 33.15], [-2.05, 2.48, 33.2], [-9.05, 6.56, 33.19], [-2.96, 9.04, 32.28], [-1.26, 8.04, 32.26], [-4.63, 10.06, 32.18], [-3.02, 3.03, 31.42], [-8.23, 6.1, 31.3], [-0.32, 1.5, 31.26], [-5.42, 4.41, 31.31], [0.47, 2.99, 30.35], [-1.42, 3.91, 30.35], [-8.19, 8.11, 30.47], [-5.75, 4.69, 29.45], [-3.68, 3.2, 28.01], [-7.35, 5.66, 29.38], [0.08, 7.15, 28.4], [-5.63, 10.51, 28.54], [2.1, 6.23, 28.52], [-3.04, 9.21, 28.62], [-0.18, 1.3, 27.47], [-1.28, 2.32, 26.52], [-9.09, 6.29, 27.47], [-3.82, 7.53, 46.04], [-2.24, 6.62, 46.36], [-5.4, 8.44, 46.35], [-2.26, 4.63, 45.36], [-7.12, 7.43, 45.35], [0.54, 3.01, 45.08], [-4.68, 6.02, 45.24], [1.4, 4.52, 44.46], [-0.45, 5.59, 44.58], [-7.18, 9.47, 44.57], [-4.69, 6.02, 43.35], [-3.0, 5.05, 43.37], [-6.37, 6.99, 43.37], [-1.16, 6.0, 42.55], [-6.47, 9.05, 42.55], [1.4, 4.52, 42.5], [-3.82, 7.53, 42.58], [0.53, 3.01, 41.61], [-1.16, 3.99, 41.64], [-8.2, 8.05, 41.63], [-3.82, 7.53, 40.71], [-2.1, 6.56, 40.66], [-5.53, 8.5, 40.65], [-2.08, 4.52, 39.74], [-7.29, 7.53, 39.73], [0.53, 3.01, 39.66], [-4.69, 6.02, 39.82], [1.4, 4.51, 38.77], [-0.31, 5.49, 38.82], [-7.31, 9.57, 38.81], [-4.69, 6.02, 37.9], [-2.97, 5.05, 37.85], [-6.4, 7.0, 37.84], [-1.21, 6.02, 36.93], [-6.42, 9.03, 36.92], [1.4, 4.52, 36.85], [-3.82, 7.53, 37.01], [2.27, 6.02, 35.96], [0.56, 6.99, 36.01], [-6.45, 11.07, 36.0], [-3.82, 7.53, 35.09], [-2.1, 6.56, 35.04], [-5.53, 8.5, 35.03], [-2.08, 4.52, 34.12], [-7.29, 7.53, 34.11], [0.53, 3.01, 34.04], [-4.69, 6.02, 34.2], [1.4, 4.51, 33.15], [-0.31, 5.49, 33.2], [-7.31, 9.57, 33.19], [-4.67, 6.03, 32.26], [-2.98, 5.07, 32.23], [-6.37, 6.96, 32.2], [-1.18, 6.02, 31.28], [-6.37, 8.98, 31.29], [1.24, 4.56, 31.2], [-3.84, 7.57, 31.41], [2.26, 6.04, 30.41], [0.58, 7.11, 30.49], [-6.51, 11.06, 30.44], [-3.77, 7.58, 29.49], [-1.97, 6.78, 29.36], [-5.52, 8.46, 29.34], [-2.33, 4.74, 28.55], [-7.54, 7.63, 28.36], [0.67, 2.68, 28.51], [-4.28, 5.74, 29.04], [1.33, 4.35, 27.7], [-0.31, 5.09, 28.2], [-7.41, 9.66, 27.79]], "relaxed_positions_A": [[1.59, 2.76, 7.59], [-0.49, 3.24, 7.41], [-4.48, 10.32, 7.65], [-3.02, 3.4, 7.4], [-6.99, 9.99, 7.6], [-1.83, 3.4, 8.26], [-5.7, 9.85, 8.45], [-1.62, 4.7, 9.15], [-5.65, 10.85, 9.68], [-1.83, 2.28, 9.37], [-5.62, 8.47, 9.12], [-0.02, 6.12, 9.45], [-7.05, 5.59, 9.33], [1.3, 3.93, 9.47], [-5.78, 3.88, 9.56], [-1.61, 7.52, 9.59], [-8.64, 7.62, 9.47], [1.5, 2.76, 10.48], [-1.98, 8.72, 10.46], [0.31, 2.48, 11.37], [-3.16, 8.36, 11.37], [-4.31, 3.04, 11.45], [-7.77, 9.04, 11.44], [-1.86, 3.18, 11.45], [-5.29, 9.07, 11.49], [-0.39, 5.38, 11.49], [-7.43, 5.24, 11.58], [1.34, 7.03, 11.78], [-5.66, 6.91, 11.69], [0.47, 6.07, 12.6], [-6.53, 6.01, 12.57], [1.29, 5.07, 13.43], [-5.66, 5.07, 13.43], [-0.44, 6.77, 13.61], [-7.4, 6.77, 13.61], [1.67, 2.89, 13.66], [-1.81, 8.91, 13.66], [-0.87, 3.0, 13.71], [-4.34, 9.02, 13.71], [-3.2, 3.65, 13.89], [-6.68, 9.67, 13.89], [-1.95, 3.38, 14.73], [-5.43, 9.4, 14.73], [-1.56, 4.6, 15.58], [-5.04, 10.62, 15.58], [-2.17, 2.25, 15.76], [-5.64, 8.27, 15.76], [0.14, 6.02, 15.81], [-6.81, 6.02, 15.81], [1.31, 3.77, 15.85], [-5.64, 3.77, 15.85], [-1.56, 7.44, 16.04], [-8.52, 7.44, 16.04], [1.53, 2.65, 16.88], [-1.95, 8.67, 16.88], [0.27, 2.37, 17.72], [-3.2, 8.39, 17.72], [-4.34, 3.02, 17.91], [-7.82, 9.04, 17.91], [-1.81, 3.14, 17.96], [-5.29, 9.16, 17.96], [-0.44, 5.27, 18.0], [-7.4, 5.27, 18.0], [1.29, 6.97, 18.19], [-5.66, 6.97, 18.19], [0.42, 6.02, 19.03], [-6.53, 6.02, 19.03], [1.29, 5.07, 19.87], [-5.66, 5.07, 19.87], [-0.44, 6.77, 20.06], [-7.4, 6.77, 20.06], [1.67, 2.89, 20.1], [-1.81, 8.91, 20.1], [-0.87, 3.0, 20.15], [-4.34, 9.02, 20.15], [-3.2, 3.65, 20.34], [-6.68, 9.67, 20.34], [-1.95, 3.38, 21.19], [-5.43, 9.38, 21.17], [-1.59, 4.63, 21.98], [-5.06, 10.55, 22.11], [-2.15, 2.23, 22.18], [-5.63, 8.22, 22.2], [0.14, 6.01, 22.22], [-6.85, 5.99, 22.3], [1.3, 3.72, 22.32], [-5.59, 3.82, 22.31], [-1.51, 7.5, 22.56], [-8.56, 7.37, 22.4], [-8.83, 8.59, 23.32], [-1.88, 8.75, 23.37], [0.42, 2.27, 24.25], [-3.15, 8.53, 24.23], [-4.28, 3.14, 24.42], [-7.61, 8.9, 24.18], [-1.61, 2.95, 24.5], [-5.43, 8.97, 24.28], [-0.62, 5.25, 24.44], [-7.36, 5.49, 24.69], [1.22, 6.83, 24.31], [-5.3, 6.79, 24.44], [0.38, 6.02, 25.3], [-6.24, 6.13, 25.51], [1.36, 5.07, 26.01], [-5.47, 5.06, 26.35], [-0.39, 6.96, 26.27], [-6.56, 7.27, 26.48], [-1.86, 8.96, 26.47], [-5.58, 4.51, 46.03], [-4.0, 3.6, 46.34], [-7.15, 5.42, 46.33], [-0.54, 7.63, 45.34], [-5.4, 10.43, 45.34], [2.25, 6.01, 45.06], [-2.96, 9.02, 45.23], [-0.36, 1.49, 44.44], [-2.21, 2.56, 44.56], [-8.94, 6.45, 44.55], [-2.97, 9.02, 43.33], [-1.28, 8.05, 43.36], [-4.65, 9.99, 43.35], [-2.92, 2.98, 42.53], [-8.22, 6.03, 42.53], [-0.36, 1.5, 42.48], [-5.58, 4.51, 42.56], [2.25, 6.01, 41.59], [0.55, 6.99, 41.62], [-6.48, 11.05, 41.62], [-5.57, 4.5, 40.69], [-3.86, 3.53, 40.64], [-7.29, 5.48, 40.63], [-0.36, 7.51, 39.72], [-5.57, 10.53, 39.72], [2.25, 6.01, 39.64], [-2.97, 9.02, 39.8], [-0.36, 1.49, 38.75], [-2.07, 2.46, 38.8], [-9.07, 6.54, 38.8], [-2.97, 9.02, 37.88], [-1.25, 8.05, 37.83], [-4.68, 10.0, 37.82], [-2.96, 3.0, 36.91], [-8.18, 6.01, 36.91], [-0.36, 1.49, 36.83], [-5.58, 4.51, 36.99], [0.51, 3.0, 35.94], [-1.2, 3.97, 35.99], [-8.2, 8.05, 35.99], [-5.57, 4.5, 35.07], [-3.86, 3.53, 35.02], [-7.29, 5.48, 35.01], [-0.36, 7.51, 34.1], [-5.57, 10.53, 34.1], [2.25, 6.01, 34.02], [-2.97, 9.02, 34.18], [-0.36, 1.49, 33.13], [-2.07, 2.46, 33.18], [-9.07, 6.54, 33.18], [-2.97, 9.03, 32.26], [-1.28, 8.02, 32.23], [-4.64, 10.04, 32.17], [-3.04, 3.01, 31.39], [-8.25, 6.08, 31.28], [-0.34, 1.49, 31.25], [-5.45, 4.4, 31.3], [0.46, 2.97, 30.34], [-1.42, 3.9, 30.34], [-8.21, 8.09, 30.47], [-5.76, 4.67, 29.42], [-3.72, 3.2, 28.02], [-7.35, 5.65, 29.37], [0.06, 7.15, 28.39], [-5.63, 10.48, 28.51], [2.08, 6.24, 28.51], [-3.07, 9.2, 28.62], [-0.2, 1.29, 27.45], [-1.32, 2.35, 26.56], [-9.13, 6.28, 27.46], [-3.84, 7.52, 46.03], [-2.26, 6.61, 46.34], [-5.41, 8.43, 46.33], [-2.28, 4.62, 45.34], [-7.14, 7.42, 45.34], [0.52, 3.0, 45.06], [-4.7, 6.01, 45.23], [1.38, 4.5, 44.44], [-0.47, 5.58, 44.56], [-7.2, 9.46, 44.55], [-4.7, 6.01, 43.33], [-3.02, 5.04, 43.36], [-6.39, 6.98, 43.35], [-1.18, 5.99, 42.53], [-6.48, 9.04, 42.53], [1.38, 4.51, 42.48], [-3.84, 7.52, 42.56], [0.51, 3.0, 41.59], [-1.18, 3.98, 41.62], [-8.22, 8.04, 41.62], [-3.84, 7.52, 40.69], [-2.12, 6.54, 40.64], [-5.55, 8.49, 40.63], [-2.1, 4.5, 39.72], [-7.31, 7.52, 39.72], [0.51, 3.0, 39.64], [-4.71, 6.01, 39.8], [1.38, 4.5, 38.75], [-0.33, 5.48, 38.8], [-7.33, 9.55, 38.8], [-4.71, 6.01, 37.88], [-2.99, 5.04, 37.83], [-6.42, 6.98, 37.82], [-1.23, 6.01, 36.91], [-6.44, 9.02, 36.91], [1.38, 4.5, 36.83], [-3.84, 7.52, 36.99], [2.25, 6.01, 35.94], [0.54, 6.98, 35.99], [-6.46, 11.06, 35.99], [-3.84, 7.52, 35.07], [-2.12, 6.54, 35.02], [-5.55, 8.49, 35.01], [-2.1, 4.5, 34.1], [-7.31, 7.52, 34.1], [0.51, 3.0, 34.02], [-4.71, 6.01, 34.18], [1.38, 4.5, 33.13], [-0.33, 5.48, 33.18], [-7.33, 9.55, 33.18], [-4.69, 6.01, 32.23], [-3.0, 5.05, 32.21], [-6.39, 6.93, 32.2], [-1.21, 6.0, 31.25], [-6.39, 8.96, 31.27], [1.23, 4.55, 31.19], [-3.84, 7.55, 31.4], [2.24, 6.03, 30.39], [0.55, 7.09, 30.49], [-6.53, 11.04, 30.41], [-3.78, 7.56, 29.47], [-1.98, 6.76, 29.34], [-5.54, 8.42, 29.32], [-2.33, 4.71, 28.53], [-7.57, 7.61, 28.34], [0.65, 2.67, 28.5], [-4.28, 5.72, 29.05], [1.31, 4.35, 27.69], [-0.32, 5.09, 28.19], [-7.42, 9.66, 27.8]], "largest_force_eV_per_A": 0.044}, "notes_on_the_results": {"warnings": ["BiPO₄'s bare levels, and so the dipole, are those of its partly filled plane, and may be far from a real surface's. So may the line-up, where the crystals hardly bond.", "The joined cell has rearranged, moving an atom of O in InGaO₃ by 1.4 Å, and another search could end elsewhere.", "The crystals have begun to react or mix, and the values include that. These atoms have lost at least half of their shortest bonds to their own crystal, and are bonded to the other: 2 O of InGaO₃ (from In to Bi).", "Alone, the slab of BiPO₄ has rearranged, moving an atom of O by 1.4 Å, much as in the joined cell. Its bare levels are that slab's, and the work is measured against it.", "The comparison with measurements had no search of the whole zone, and took every spin–orbit shift from r²SCAN, so it doesn't test how the edges of BiPO₄ are found here."]}, "run_times": ["structure search with the learned potential PET-MAD and D3 (248 atoms): 1,167 s on 16 vCPUs (AMD EPYC).", "r²SCAN+rVV10 potentials and edges of a bulk crystal in our DFT code, 2 runs (10 to 18 atoms): 6 to 7 s each on 16 vCPUs (AMD EPYC).", "HSE06 band edges of a bulk crystal in our DFT code, 2 runs (10 to 18 atoms): 8 to 23 s each on 16 vCPUs (AMD EPYC).", "r²SCAN+rVV10 relaxation of a slab in our DFT code, 3 runs (108 to 248 atoms): 123 to 2,225 s each on 16 vCPUs (Intel Xeon).", "r²SCAN+rVV10 single point of a slab in our DFT code, 3 runs (108 to 248 atoms): 40 to 468 s each on 16 vCPUs (AMD EPYC, Intel Xeon).", "HSE06 band edges of BiPO₄, at listed points and over the zone, in our DFT code (18 atoms): 28 s on 16 vCPUs (AMD EPYC).", "HSE06 band edges of BiPO₄ over the zone, without and with spin–orbit coupling, each started from r²SCAN, in our DFT code (18 atoms): 442 s on 16 vCPUs (Intel Xeon).", "HSE06 band edges of InGaO₃, at listed points and over the zone, in our DFT code (10 atoms): 13 s on 16 vCPUs (AMD EPYC)."]}